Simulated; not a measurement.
{"formula": "Fr2KCuF6", "space_group": "Fm-3m", "property": "band gap", "method": {"name": "HSE06, without phonons or spin–orbit coupling, but for the values that name the coupling", "program": "dft", "known_error": "In our tests on 44 magnetic insulators of 3d metals, HSE06 missed the measured gap, mostly an edge of absorption, by 0.7 eV on average, and was usually too wide."}, "notes": ["Whether the gap is direct is judged in the zone of the magnetic cell, which is twice as large as the crystal's primitive cell and folds its bands.", "Excitations within a partly filled d shell can absorb light far below this gap.", "That is with the moments along c, and is only an estimate, since a magnet's band edges may be other states in the two methods.", "The remaining notes are on the crystal's structure and ground state.", "Nearly all the compounds of Fr from which the hull is built are copies of like elements' compounds, so a missing competing phase is likelier than usual.", "r²SCAN can choose the wrong magnetic order, or give one to a crystal that really has none."], "values": {"band_gap_eV": 4.26, "gap_type": "direct", "least_direct_gap_eV": 4.26, "band_gap_with_spin_orbit_eV": 4.23}, "structure": {"cell": {"a": 9.057}, "sites": [["Fr", "8c", 0.25, 0.25, 0.25], ["K", "4a", 0, 0, 0], ["Cu", "4b", 0.5, 0.5, 0.5], ["F", "24e", 0.2894, 0, 0]], "relaxed_in": "r²SCAN", "starting_structure": "a guess, made by putting other elements into another crystal's structure, with its cell estimated from like compounds, by learned potentials and a fit to DFT's volumes"}, "ground_state": {"method": "r²SCAN", "program": "dft", "energy_above_hull_meV_per_atom": 0, "band_gap_eV": 2.3, "band_gap_with_spin_orbit_eV": 2.27, "magnetic_order": "antiferromagnetic"}, "notes_on_the_results": {"notes": ["The gap with spin–orbit coupling is HSE06's, less the 0.03 eV that the coupling takes from the gap in r²SCAN on this structure."]}, "run_times": {"this_property": ["HSE06 single point with band energies (20 atoms, 16 k-points, bands at 1 k-point, spin-polarised): 26 s on 32 vCPUs (Intel Xeon)."]}}